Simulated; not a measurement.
{"property": "migration barrier, by several methods", "host": "Si", "host_structure": "diamond-cubic", "defect": "interstitial C", "charge": 0, "unpaired_electrons": 0, "definition": "The highest point of the lowest path that was found on which the guest can travel without end in at least one direction, counted from the defect's lowest form (a form is a relaxed local minimum), at a fixed charge and spin. As for diffusion in equilibrium, the path needn't pass through that form, though a guest that starts there has to get out of it first. The guest may take a host atom's site while that atom stays beside it (within 3.3 Å for the lowest form, unless the path has a lower one, and about 4.7 Å on the way, or 0.3 Å more in the larger cell). It leaves out the energy to form the defect, and any trapping at others. That path is r²SCAN's, for travel in all three dimensions. A rough first look in r²SCAN tried the charges +4, +2, 0 and −2, and set aside +4, for which it had no lowest form that held its carriers. This one was taken as the lowest of the rest over part of the gap. It needn't be the stable one at a given Fermi level.", "in_every_method": "The structures are r²SCAN's, in fixed supercells on the host's r²SCAN lattice, and the other methods' values are at those. A method shares the doubts of those that it builds on. There is no zero-point, thermal or spin–orbit term, and the two functionals have no added dispersion term. The values are for supercells with no spin polarisation, and a state with opposite moments on two parts of the defect can be lower.", "check_against_measurements": "The measured barriers were of guests and vacancies, mostly in silicon, all under 2.1 eV, and none of a halogen. RPA+ and CCSD(T) came no nearer than r²SCAN. The search can miss a lower form or path, which no later method would mend, and a measured barrier can include trapping or be along a harder direction.", "methods": [{"method": "r²SCAN", "program": "dft", "how": "Plane-wave PAW DFT, on the host's r²SCAN lattice, with the supercell fixed and all atoms free. Forms were relaxed from many starts and joined by climbing-image elastic bands, in r²SCAN at 420 eV, in 64 sites with 2×2×2 k-points. The search then went on from its low forms and hops in 216 sites with one mean-value k-point. In all it took 150 relaxations and 110 bands in r²SCAN. r²SCAN's barrier is from single points on the deciding structures, at 520 eV with 2×2×2 k-points. Those runs were made earlier, and aren't among the times below.", "known_error": "It missed 20 measured barriers in covalent semiconductors by 0.11 eV on average (at worst 0.75 too low).", "barrier_eV": 0.65}, {"method": "HSE06", "program": "dft", "how": "r²SCAN's value, plus the change from r²SCAN to HSE06 in self-consistent single points, in 64 sites at 520 eV with 2×2×2 k-points.", "known_error": "It missed 20 measured barriers in covalent semiconductors by 0.14 eV on average (at worst 0.76 too low).", "barrier_eV": 0.75}, {"method": "RPA+ on r²SCAN's orbitals", "program": "dft", "how": "r²SCAN's value, plus the change from r²SCAN to exact exchange with random-phase correlation and a local short-range correction, evaluated once on r²SCAN's orbitals. That is for the whole cell of 64 sites at 500 eV, without the cores' correlation, at the one k-point (½, ½, 0).", "known_error": "It missed 19 measured barriers in covalent semiconductors by 0.11 eV on average (at worst 0.78 too low). Another k-point moved its change by up to 0.24 eV in a test with a small gap, and by 0.03 or less in four others.", "barrier_eV": 0.67, "each_run_with_its_scf": ["15.9 minutes on 32 vCPUs, with 13 GiB", "14.3 minutes on 32 vCPUs, with 13 GiB"]}, {"method": "RPA+ on HSE06's orbitals", "program": "dft", "how": "HSE06's value, plus the change from HSE06 to exact exchange with random-phase correlation and a local short-range correction, evaluated once on HSE06's orbitals. That is for the whole cell of 64 sites at 500 eV, without the cores' correlation, at the one k-point (½, ½, 0).", "known_error": "It missed 20 measured barriers in covalent semiconductors by 0.11 eV on average (at worst 0.77 too low). Other k-points moved its change by up to 0.05 eV in five hops in Si and Ge.", "doubts": ["Some of these results are doubtful; see the notes after them."], "barrier_eV": 0.69, "each_run_with_its_scf": ["13.4 minutes on 32 vCPUs, with 17 GiB", "30.3 minutes on 32 vCPUs, with 17 GiB"], "notes_on_the_results": {"doubts": ["The program warned of gap_may_close, as given below."]}}, {"method": "CCSD(T) embedded in RPA+", "program": "dft", "how": "The value in RPA+ on HSE06's orbitals, plus the change when coupled cluster with singles, doubles and perturbative triples replaces it for 64 electrons on and around 1 C and 10 Si, in the same cell and at the same k-point. It keeps about 8 to 11 virtual natural orbitals for each occupied one, with an MP2 correction for more. The rest of the crystal stays in RPA+.", "known_error": "It missed 20 measured barriers in covalent semiconductors by 0.11 eV on average (at worst 0.73 too low). A larger region or more virtual orbitals moved it by up to 0.03 eV in five simple closed-shell hops.", "doubts": ["Some of these results are doubtful; see the notes after them."], "barrier_eV": 0.62, "each_run_with_its_scf_and_rpa": ["46.3 minutes on 32 vCPUs, with 40 GiB", "79.2 minutes on 32 vCPUs, with 37 GiB"], "notes_on_the_results": {"doubts": ["The program warned of gap_may_close, as given below."]}}], "warnings_in_those_runs": {"gap_may_close": "In an SCF for embedding: The band gap may be spurious or overestimated because this calculation uses exact exchange with too few k-points.", "correlation_precision": "With these settings, the correlated method runs partly below double precision."}, "structures": {"about": "r²SCAN's places in the smaller cell, in Å, of the atoms near the change, at the minimum and then at the saddle, where like atoms are paired by nearness. The saddle needn't lie beside the minimum, so the arrows needn't show a single hop, and an atom's periodic image may be nearer to the guest than the place that is shown. A star marks CCSD(T)'s region.", "unit_cell_ang": [[5.444, 0.0, 0.0], [0.0, 5.444, 0.0], [0.0, 0.0, 5.444]], "supercell_ang": [[0.0, -10.888, 0.0], [-10.888, 0.0, 0.0], [0.0, 0.0, -10.888]], "atoms": ["C* 0.00 0.00 0.00 → 0.44 0.16 0.66", "Si* -1.73 0.00 -0.02 → -1.34 0.15 0.11", "Si* 0.51 1.22 -1.24 → 0.46 1.19 -1.10", "Si* 0.51 -1.24 1.22 → 0.43 -1.62 1.21", "Si* 1.71 0.01 2.76 → 1.47 0.18 2.43", "Si* 1.71 2.77 0.00 → 1.73 2.81 0.00", "Si* 3.03 1.39 1.38 → 3.09 1.45 1.33", "Si* 1.71 -2.78 -0.03 → 1.75 -2.92 -0.13", "Si* 1.71 -0.02 -2.79 → 1.64 -0.05 -2.71", "Si* -2.68 1.47 1.45 → -2.64 1.47 1.45", "Si* -2.68 -1.47 -1.49 → -2.44 -1.38 -1.34"]}, "run_times": ["r²SCAN single point, in the DFT code, 2 runs (65 atoms): 16 to 31 s each on 16 vCPUs (AMD EPYC, Intel Xeon).", "HSE06 single point, in the DFT code, 2 runs (65 atoms): 72 to 84 s each on 16 vCPUs (AMD EPYC).", "RPA+ single point, in the DFT code, 4 runs (65 atoms): 813 to 1,820 s each on 32 vCPUs (Intel Xeon).", "CCSD(T) within RPA+ single point, in the DFT code, 2 runs (65 atoms): 2,782 to 4,757 s each on 32 vCPUs (Intel Xeon)."]}